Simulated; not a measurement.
{"series": "Adsorption of AsH3 on layered materials", "what_changes": "the material", "about": "These values are gathered from the members' own records, and the series may have further members that aren't given here. A pair of members is compared in the methods that have both. The methods disagree on it if two put it in opposite orders, each by more than any stated margin, and it's otherwise too close to tell if one is within that margin. Signs are counted likewise. A percentage is null where the mean size is within the margin. Agreement between methods doesn't show that they're right.", "quantities": [{"quantity": "adsorption energy, in eV", "methods_and_checks": ["Plane-wave PAW DFT, with one adsorbate in a periodic slab's cell. A learned potential proposed the poses, r²SCAN+rVV10 relaxed the best, and the other functionals took its lowest structure, which they relaxed again on metals and left as it was elsewhere, so another form may be lower in them. Each value is for the lowest structure found in which the adsorbate stays whole, counted from the clean slab and the free adsorbate, and is negative for binding. A member that reacted in every start, or in effect in its lowest structure, is missing. Reactions weren't searched for and no barrier was calculated, so a member with no remark on a lower product may be only metastable too. Members can also differ in their cell, as each one's coverage shows, and unlike surfaces in their slab's thickness and in how fully they're ended."], "members": [{"member": "a free sheet of graphene", "note": "0.8 per nm²; no bond to the surface; its class is unchecked against measurements", "r²SCAN+rVV10": -0.2, "rev-vdW-DF2": -0.2, "RPBE-D3": -0.21}, {"member": "a free monolayer of h-BN", "note": "0.7 per nm²; no bond to the surface; its class is unchecked against measurements", "r²SCAN+rVV10": -0.2, "rev-vdW-DF2": -0.19, "RPBE-D3": -0.21, "HSE06-D3": -0.25, "ωB97M-V": -0.23}, {"member": "a free monolayer of MoS₂", "note": "0.7 per nm²; no bond to the surface; its class is unchecked against measurements", "r²SCAN+rVV10": -0.19, "rev-vdW-DF2": -0.19, "RPBE-D3": -0.23, "HSE06-D3": -0.33, "ωB97M-V": -0.23}, {"member": "a free monolayer of WSe₂", "note": "0.7 per nm²; no bond to the surface; its class is unchecked against measurements", "r²SCAN+rVV10": -0.19, "rev-vdW-DF2": -0.18, "RPBE-D3": -0.25, "HSE06-D3": -0.35, "ωB97M-V": -0.23}], "agreement": {"margin": 0.05, "all methods": {"on_each_member's_sign": {"agree": 4, "disagree": 0}, "on_each_pair's_order": {"agree": 0, "disagree": 0, "too_close_to_tell": 6}}, "rev-vdW-DF2 against r²SCAN+rVV10": {"on_each_member's_sign": {"agree": 4, "disagree": 0}, "on_each_pair's_order": {"agree": 0, "disagree": 0, "too_close_to_tell": 6}, "mean_difference": 0.005, "mean_absolute_difference_as_percent_of_the_mean_size": 2.6, "mean_absolute_difference_in_changes_between_members_as_percent_of_their_mean_size": null}, "RPBE-D3 against r²SCAN+rVV10": {"on_each_member's_sign": {"agree": 4, "disagree": 0}, "on_each_pair's_order": {"agree": 0, "disagree": 0, "too_close_to_tell": 6}, "mean_difference": -0.03, "mean_absolute_difference_as_percent_of_the_mean_size": 15.4, "mean_absolute_difference_in_changes_between_members_as_percent_of_their_mean_size": null}, "HSE06-D3 against r²SCAN+rVV10": {"on_each_member's_sign": {"agree": 3, "disagree": 0}, "on_each_pair's_order": {"agree": 0, "disagree": 0, "too_close_to_tell": 3}, "mean_difference": -0.117, "mean_absolute_difference_as_percent_of_the_mean_size": 60.3, "mean_absolute_difference_in_changes_between_members_as_percent_of_their_mean_size": null}, "ωB97M-V against r²SCAN+rVV10": {"on_each_member's_sign": {"agree": 3, "disagree": 0}, "on_each_pair's_order": {"agree": 0, "disagree": 0, "too_close_to_tell": 3}, "mean_difference": -0.0367, "mean_absolute_difference_as_percent_of_the_mean_size": 19.0, "mean_absolute_difference_in_changes_between_members_as_percent_of_their_mean_size": null}}}]}